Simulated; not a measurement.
{"series": "Core-level shifts of the host's atoms around a guest on a site of C next to B on a site of C in diamond", "what_changes": "the guest and the charge, and with them at times the shape or the kind of site", "about": "These values are gathered from the members' own records, and the series may have further members that aren't given here. A pair of members is compared in the methods that have both. The methods disagree on it if two put it in opposite orders, each by more than any stated margin, and it's otherwise too close to tell if one is within that margin. Signs are counted likewise. A percentage is null where the mean size is within the margin. Agreement between methods doesn't show that they're right.", "quantities": [{"quantity": "the C 1s shift of the defect's own C, or else of the one whose bonds it changes most, or if our count of bonds finds none, of the one within 5.5 Å that has the largest initial-state shift, against its own site in the perfect crystal (or, if it's on none, the mean of the sites), in eV", "methods_and_checks": ["Each is a ΔSCF shift in VASP, with a whole core hole, on r²SCAN's structure in a cell of 216 sites, and is positive for a higher binding energy. A small v is a vacancy. This method missed its lab check: r²SCAN's shifts of hosts' atoms were a mean 56% off those measured for the same bonds at surfaces, at interfaces and in films, mostly too large at charged defects and too small at neutral ones, and its shifts of guests were 89% off. That of Si–H in silicon had the wrong sign, and no metal's line was checked. With one k-point, atoms that should be alike beside a deep defect in silicon can differ in their places and shifts, and the most shifted of them is the one given. This host has shown the same error."], "members": [{"member": "Al_C–B_C(0)", "note": "The C is on or near a site of its own, 1.8 Å from the nearest part of the defect, and has 3 C at 1.50 to 1.52 Å and 1 Al at 1.78 Å.", "r²SCAN": -2.17, "HSE06": -2.2, "PBEsol": -2.08}, {"member": "As_C–B_C(0)", "note": "The C is on or near a site of its own, 1.5 Å from the nearest part of the defect, and has 3 C at 1.51 to 1.54 Å and 1 B at 1.55 Å.", "r²SCAN": -1.14, "HSE06": -1.17, "PBEsol": -1.11}, {"member": "B_C–B_C(0)", "note": "The C is on or near a site of its own, 1.5 Å from the nearest part of the defect, and has 1 B at 1.53 Å and 3 C at 1.53 to 1.57 Å.", "r²SCAN": -0.96, "HSE06": -0.91, "PBEsol": -0.95}], "agreement": {"margin": 0.1, "all methods": {"on_each_member's_sign": {"agree": 3, "disagree": 0}, "on_each_pair's_order": {"agree": 3, "disagree": 0}}, "HSE06 against r²SCAN": {"on_each_member's_sign": {"agree": 3, "disagree": 0}, "on_each_pair's_order": {"agree": 3, "disagree": 0}, "mean_difference": -0.00333, "mean_absolute_difference_as_percent_of_the_mean_size": 2.6, "mean_absolute_difference_in_changes_between_members_as_percent_of_their_mean_size": 6.6}, "PBEsol against r²SCAN": {"on_each_member's_sign": {"agree": 3, "disagree": 0}, "on_each_pair's_order": {"agree": 3, "disagree": 0}, "mean_difference": 0.0433, "mean_absolute_difference_as_percent_of_the_mean_size": 3.0, "mean_absolute_difference_in_changes_between_members_as_percent_of_their_mean_size": 6.6}}}]}